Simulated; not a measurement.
{"subject": "Diffusion of Si along the coincidence interface of Ir(111) with N-terminated TiN(111)", "series": ["Solutes and the host's own atoms diffusing along the coincidence interface of Ir(111) with N-terminated TiN(111), in which the moving element changes", "Diffusion of Si along interfaces of Ir (fcc), in which the liner or cap changes"], "method": "Plane-wave PAW r²SCAN, at a cutoff of 570 eV, with no spin–orbit coupling, zero-point energy, tunnelling or entropy. The periodic cell has 184 sites and one defect, 10.9 Å from its images. Its size is fixed, as are the atoms at its second interface, 12.8 Å away through the Ir and 9.0 Å on the other side. The perfect crystal's cell has 108 sites, and meshes that are about as dense. A learned potential proposed the defect's forms and the hops between them, some of several atoms at once, from 4.5 Å into the Ir, where heights are negative, to 1.0 Å beyond the interface. The guest wasn't tried on the sites of the TiN or inside that, where it may lie lower. An optimiser of ours then relaxed on r²SCAN's forces the forms that might be lowest, and the forms and saddles of the lowest routes, aiming at 0.03 eV/Å, on 4 k-points and with a Gaussian smearing of 0.25 eV. Those runs had no spin. It passed by those of the host's hops that the potential, corrected by the case's DFT results, put about 0.3 eV or more under their route's top. Hops in which atoms pass from site to site in a ring round the cell were left out. Each relaxed hop was traced from end to end, in steps that move no atom by more than about 1 Å, so a short one may have no points but its ends and its top. No frequencies were calculated. Each energy is a single point on 25 k-points, with a search for lower electronic states, extrapolated from a smearing of 0.15 eV. There the program solves a few k-points and interpolates to the rest, and the search's trials take a coarser mesh. The other methods are such single points on r²SCAN's deciding structures, on 25 k-points, scaled to their own volume of Ir: PBEsol (480 eV, lengths × 0.9959) and RPBE (480 eV, lengths × 1.011). Lengths, charges and moments are r²SCAN's. A route is a chain of hops that carries Si on without end, at least partly along the named direction, and its migration barrier is its highest point over that defect's lowest form. A guest and its vacancy or extra atom travel together, within about half the cell's width, so routes on which they part are left out. Each activation energy counts from the lowest state in its own cell, so where the interface binds the mover it can have a higher one than the crystal and still carry more. An activation energy adds the cost of forming that defect from the lowest state of Si in the same cell, with the host's atoms taken from or given to the perfect crystal.", "known_errors": "In random cases without a gap, a second search, twice as hard and on another potential, changed the easiest direction's value by 0.03 eV on average (2% of the mean value), and by over 0.1 eV in 4 of 32, and the other direction's by 0.02 eV on average (1% of the mean value), and by over 0.1 eV in 3 of 32. In tests, mostly of metals' grain boundaries, a new search in a cell of about twice the area changed the easiest direction's value by 0.15 eV on average (8% of the mean value), and by over 0.1 eV in 7 of 12, and the other direction's by 0.13 eV on average (6% of the mean value), and by over 0.1 eV in 3 of 11. One ordered boundary or interface at 0 K isn't a real one, which is more disordered and has many routes.", "lab_check": "This sort missed its lab check, of activation energies along wires' interfaces. Differences between liners or caps were off by 0.39 eV, or 128% of their measured size. Real liners and caps are often amorphous, and ours are crystals.", "clean_interface": {"method": "r²SCAN", "surface_cells_of_wire_and_partner": [16, 13], "angle_between_their_shortest_lattice_vectors_deg": 13.9, "wire_strain_percent": 0, "partner_principal_strains_percent": [0.8, 0.8], "wire_thickness_A": 12.8, "partner_thickness_A": 8.9, "wire_atoms_in_a_full_layer": 16, "wire_atoms_added_at_the_interface": -3, "wires_outer_layers": [{"atoms": 13, "spacing_from_the_partners_first_layer_A": 1.87}], "pairs_across_the_interface": {"Ir-N": {"shortest_A": 1.98, "within_2.54_A": {"pairs_per_nm2": 12.7, "mean_A": 2.0}}, "Ir-Ti": {"shortest_A": 2.95, "within_3.61_A": {"pairs_per_nm2": 29.3, "mean_A": 3.27}}}, "work_of_separation_J_m2": 2.52, "parted_face": "The faces keep the interface's own arrangement or number of atoms, so they aren't both perfect.", "work_of_adhesion_against_a_perfect_face_J_m2": 1.86, "work_of_parting_one_layer_within_the_wire_J_m2": 4.74, "found_by": "learned potentials' searches over translations and the number of the wire's atoms, with the lowest forms relaxed in r²SCAN. The orientation and termination were chosen, and the interface was kept sharp."}, "in_the_perfect_crystal": [{"defect": "Si on a site", "searched": {"PET-MAD": {"starts": 5, "forms": 1}, "r²SCAN": {"forms": 1}}, "forms": [{"form": "A", "Si": {"neighbours_A": {"Ir": [2.7, 2.7, 2.7, 2.7, 2.7, 2.7, 2.7, 2.7, 2.7, 2.7, 2.7, 2.7]}, "next_atom_beyond_those_A": 3.84, "Voronoi_volume_A3": 13.9, "from_the_nearest_Ir_site_A": 0.0, "Bader_charge_e": 1.0}, "over_the_lowest_form_eV": {"r²SCAN": 0.0}}], "lowest_form_over_the_lowest_state_of_Si_here_eV": {"r²SCAN": 0.0, "PBEsol": 0.0, "RPBE": 0.0}}, {"defect": "Si in place of Ir, with one Ir vacancy", "searched": {"PET-MAD": {"starts": 20, "forms": 4, "paths": 8}, "r²SCAN": {"forms": 3, "paths": 2}}, "forms": [{"form": "A", "Si": {"neighbours_A": {"Ir": [2.57, 2.57, 2.57, 2.58, 2.7, 2.7, 2.81, 2.81, 2.81, 2.81, 2.9]}, "next_atom_beyond_those_A": 3.66, "Voronoi_volume_A3": 15.2, "from_the_nearest_Ir_site_A": 0.22, "Bader_charge_e": 1.0}, "emptiest_Ir_site_before_it_was_emptied": {"neighbours_A": {"Ir": [2.72, 2.72, 2.72, 2.72, 2.72, 2.72, 2.72, 2.72, 2.72, 2.72, 2.72, 2.72]}, "next_atom_beyond_those_A": 3.84, "Voronoi_volume_A3": 14.2}, "nearest_atom_to_that_site_now_A": 2.5, "Si_to_that_A": 2.5, "over_the_lowest_form_eV": {"r²SCAN": 0.0}}, {"form": "B", "Si": {"neighbours_A": {"Ir": [2.63, 2.63, 2.64, 2.64, 2.64, 2.7, 2.7, 2.76, 2.76, 2.76, 2.76, 2.85]}, "next_atom_beyond_those_A": 3.75, "Voronoi_volume_A3": 14.0, "from_the_nearest_Ir_site_A": 0.13, "Bader_charge_e": 1.02}, "emptiest_Ir_site_before_it_was_emptied": {"neighbours_A": {"Ir": [2.72, 2.72, 2.72, 2.72, 2.72, 2.72, 2.72, 2.72, 2.72, 2.72, 2.72, 2.72]}, "next_atom_beyond_those_A": 3.84, "Voronoi_volume_A3": 14.2}, "nearest_atom_to_that_site_now_A": 2.67, "Si_to_that_A": 5.31, "over_the_lowest_form_eV": {"r²SCAN": 0.09}}], "lowest_form_over_the_lowest_state_of_Si_here_eV": {"r²SCAN": 1.51, "PBEsol": 1.73, "RPBE": 1.41}, "main_hops": [{"hop": 1, "between_forms": ["A", "A"], "atoms_that_move_A": [["Si", 2.29]], "Si_at_the_top": {"neighbours_A": {"Ir": [2.34, 2.35, 2.35, 2.35]}, "next_atom_beyond_those_A": 3.0, "Voronoi_volume_A3": 17.0, "Bader_charge_e": 1.72}, "top_over_its_two_ends_eV": {"r²SCAN": [0.1, 0.1]}, "top_over_the_lowest_form_eV": {"r²SCAN": 0.1}}, {"hop": 2, "between_forms": ["A", "A"], "atoms_that_move_A": [["Ir", 2.63]], "Ir_at_the_top": {"neighbours_A": {"Si": [2.27], "Ir": [2.48, 2.53, 2.69, 2.69, 2.79]}, "next_atom_beyond_those_A": 3.23, "Voronoi_volume_A3": 17.8, "Bader_charge_e": -0.45}, "top_over_its_two_ends_eV": {"r²SCAN": [1.7, 1.7]}, "top_over_the_lowest_form_eV": {"r²SCAN": 1.7}}], "lowest_route_in_any_direction": {"hops_in_a_repeat": 4, "repeat_A": 2.72, "highest_hop": 2, "migration_barrier_eV": {"r²SCAN": 1.7, "PBEsol": 1.88, "RPBE": 1.57}}}, {"defect": "Si as an interstitial, or on a site beside an interstitial Ir atom", "not_calculated": "The learned potential put this defect's forms, and any routes that it found, over 1 eV above another's."}], "at_the_interface": [{"defect": "Si on a site", "searched": {"PET-MAD": {"starts": 45, "forms": 30}, "r²SCAN": {"forms": 4}}, "forms": [{"form": "A", "Si": {"height_A": -0.84, "neighbours_A": {"N": [1.76]}, "next_atom_beyond_those_A": 2.37, "Voronoi_volume_A3": 14.7, "from_the_nearest_Ir_site_A": 0.53, "Bader_charge_e": 1.99}, "over_the_lowest_form_eV": {"r²SCAN": 0.0}}], "lowest_form_over_the_lowest_state_of_Si_here_eV": {"r²SCAN": 0.0, "PBEsol": 0.0, "RPBE": 0.0}}, {"defect": "Si in place of Ir, with one Ir vacancy", "searched": {"PET-MAD": {"starts": 292, "forms": 364, "paths": 454}, "r²SCAN": {"forms": 29, "paths": 18, "further_tops_looked_at": 5}}, "forms": [{"form": "A", "Si": {"height_A": -0.83, "neighbours_A": {"N": [1.75]}, "next_atom_beyond_those_A": 2.36, "Voronoi_volume_A3": 14.8, "from_the_nearest_Ir_site_A": 0.63, "Bader_charge_e": 2.05}, "emptiest_Ir_site_before_it_was_emptied": {"height_A": -0.94, "neighbours_A": {"N": [2.04]}, "next_atom_beyond_those_A": 2.52, "Voronoi_volume_A3": 15.8}, "nearest_atom_to_that_site_now_A": 2.22, "Si_to_that_A": 2.83, "over_the_lowest_form_eV": {"r²SCAN": 0.0}}, {"form": "B", "Si": {"height_A": -0.85, "neighbours_A": {"N": [1.76]}, "next_atom_beyond_those_A": 2.38, "Voronoi_volume_A3": 14.7, "from_the_nearest_Ir_site_A": 0.55, "Bader_charge_e": 1.95}, "emptiest_Ir_site_before_it_was_emptied": {"height_A": -0.94, "neighbours_A": {"N": [2.04]}, "next_atom_beyond_those_A": 2.52, "Voronoi_volume_A3": 15.8}, "nearest_atom_to_that_site_now_A": 2.22, "Si_to_that_A": 3.18, "over_the_lowest_form_eV": {"r²SCAN": 0.07}}, {"form": "C", "Si": {"height_A": -0.93, "neighbours_A": {"N": [1.8]}, "next_atom_beyond_those_A": 2.5, "Voronoi_volume_A3": 13.5, "from_the_nearest_Ir_site_A": 0.22, "Bader_charge_e": 1.66}, "emptiest_Ir_site_before_it_was_emptied": {"height_A": -0.93, "neighbours_A": {"N": [2.02]}, "next_atom_beyond_those_A": 2.6, "Voronoi_volume_A3": 14.0}, "nearest_atom_to_that_site_now_A": 2.01, "Si_to_that_A": 2.94, "over_the_lowest_form_eV": {"r²SCAN": 1.09}}, {"form": "D", "Si": {"height_A": -0.82, "neighbours_A": {"N": [1.75]}, "next_atom_beyond_those_A": 2.3, "Voronoi_volume_A3": 14.2, "from_the_nearest_Ir_site_A": 0.94, "Bader_charge_e": 2.21}, "emptiest_Ir_site_before_it_was_emptied": {"height_A": -0.94, "neighbours_A": {"N": [1.99]}, "next_atom_beyond_those_A": 2.66, "Voronoi_volume_A3": 13.6}, "nearest_atom_to_that_site_now_A": 1.99, "Si_to_that_A": 3.54, "over_the_lowest_form_eV": {"r²SCAN": 1.34}}, {"form": "E", "Si": {"height_A": -0.81, "neighbours_A": {"N": [1.82]}, "next_atom_beyond_those_A": 2.39, "Voronoi_volume_A3": 13.0, "from_the_nearest_Ir_site_A": 0.42, "Bader_charge_e": 1.99}, "emptiest_Ir_site_before_it_was_emptied": {"height_A": -0.94, "neighbours_A": {"N": [1.99]}, "next_atom_beyond_those_A": 2.66, "Voronoi_volume_A3": 13.6}, "nearest_atom_to_that_site_now_A": 1.73, "Si_to_that_A": 3.1, "host_atoms_well_off_their_sites": 1, "over_the_lowest_form_eV": {"r²SCAN": 2.02}}], "lowest_form_over_the_lowest_state_of_Si_here_eV": {"r²SCAN": 0.65, "PBEsol": 0.93, "RPBE": 0.42}, "main_hops": [{"hop": 1, "between_forms": ["D", "C"], "atoms_that_move_A": [["Si", 3.75]], "Si_at_the_top": {"height_A": -0.68, "neighbours_A": {"N": [1.86]}, "next_atom_beyond_those_A": 2.37, "Voronoi_volume_A3": 14.1, "Bader_charge_e": 1.7}, "top_over_its_two_ends_eV": {"r²SCAN": [0.79, 1.04]}, "top_over_the_lowest_form_eV": {"r²SCAN": 2.13}}, {"hop": 2, "between_forms": ["E", "one that isn't listed"], "atoms_that_move_A": [["Ir", 1.77]], "Ir_at_the_top": {"height_A": -0.68, "neighbours_A": {"N": [2.0, 2.4], "Si": [2.31], "Ir": [2.51]}, "next_atom_beyond_those_A": 2.78, "Voronoi_volume_A3": 15.9, "Bader_charge_e": -0.08}, "top_over_the_lowest_form_eV": {"r²SCAN": 2.24}}, {"hop": 3, "between_forms": ["D", "E"], "atoms_that_move_A": [["Ir", 1.41]], "Ir_at_the_top": {"height_A": -0.71, "neighbours_A": {"N": [1.99]}, "next_atom_beyond_those_A": 2.42, "Voronoi_volume_A3": 15.9, "Bader_charge_e": 0.0}, "top_over_its_two_ends_eV": {"r²SCAN": [0.93, 0.24]}, "top_over_the_lowest_form_eV": {"r²SCAN": 2.27}}], "lowest_route_along_[-101]": {"hops_in_a_repeat": 30, "repeat_A": {"[-101]": 5.44, "[1-21]": 9.42}, "highest_hop": 3, "migration_barrier_eV": {"r²SCAN": 2.27, "PBEsol": 2.23, "RPBE": 2.18}}, "lowest_route_along_[1-21]": {"hops_in_a_repeat": 30, "repeat_A": {"[-101]": 5.44, "[1-21]": 9.42}, "highest_hop": 3, "migration_barrier_eV": {"r²SCAN": 2.27, "PBEsol": 2.23, "RPBE": 2.18}}}, {"defect": "Si as an interstitial, or on a site beside an interstitial Ir atom", "searched": {"PET-MAD": {"starts": 333, "forms": 175, "paths": 566}, "r²SCAN": {"forms": 24, "paths": 12, "further_tops_looked_at": 20}}, "forms": [{"form": "A", "Si": {"height_A": -1.3, "neighbours_A": {"Ir": [2.36, 2.37, 2.39, 2.46, 2.46, 2.49]}, "next_atom_beyond_those_A": 2.85, "Voronoi_volume_A3": 12.9, "from_the_nearest_Ir_site_A": 2.37, "Bader_charge_e": 1.73}, "over_the_lowest_form_eV": {"r²SCAN": 0.0}}, {"form": "B", "Si": {"height_A": -1.29, "neighbours_A": {"Ir": [2.35, 2.39, 2.4, 2.43, 2.5, 2.51, 2.95, 3.0], "N": [2.77, 2.85, 2.92]}, "next_atom_beyond_those_A": 3.31, "Voronoi_volume_A3": 13.4, "from_the_nearest_Ir_site_A": 2.37, "Bader_charge_e": 1.67}, "host_atoms_well_off_their_sites": 1, "over_the_lowest_form_eV": {"r²SCAN": 0.03}}, {"form": "C", "Si": {"height_A": -1.31, "neighbours_A": {"Ir": [2.39, 2.43, 2.44, 2.44, 2.47, 2.5, 2.99, 3.02], "N": [2.74, 2.85, 3.07]}, "next_atom_beyond_those_A": 3.51, "Voronoi_volume_A3": 13.8, "from_the_nearest_Ir_site_A": 2.33, "Bader_charge_e": 1.54}, "over_the_lowest_form_eV": {"r²SCAN": 0.07}}, {"form": "D", "Si": {"height_A": -1.33, "neighbours_A": {"Ir": [2.32, 2.36, 2.39, 2.43, 2.51, 2.63, 2.75], "N": [2.66, 2.9]}, "next_atom_beyond_those_A": 3.09, "Voronoi_volume_A3": 13.2, "from_the_nearest_Ir_site_A": 0.59, "Bader_charge_e": 1.65}, "Ir_atom_farthest_off_a_site": {"height_A": -0.94, "neighbours_A": {"N": [2.02]}, "next_atom_beyond_those_A": 2.52, "Voronoi_volume_A3": 16.0, "from_the_nearest_Ir_site_A": 2.0}, "Si_to_that_A": 3.17, "host_atoms_well_off_their_sites": 2, "over_the_lowest_form_eV": {"r²SCAN": 0.49}}, {"form": "E", "Si": {"height_A": -1.31, "neighbours_A": {"Ir": [2.32, 2.37, 2.39, 2.41, 2.57, 2.65, 2.75], "N": [2.62, 2.92]}, "next_atom_beyond_those_A": 3.13, "Voronoi_volume_A3": 13.5, "from_the_nearest_Ir_site_A": 0.57, "Bader_charge_e": 1.59}, "Ir_atom_farthest_off_a_site": {"height_A": -0.78, "neighbours_A": {"N": [2.05, 2.76, 2.79], "Si": [2.32], "Ir": [2.64, 2.68, 2.72, 2.74, 2.76, 2.78], "Ti": [2.8]}, "next_atom_beyond_those_A": 3.2, "Voronoi_volume_A3": 13.4, "from_the_nearest_Ir_site_A": 1.83}, "Si_to_that_A": 2.32, "host_atoms_well_off_their_sites": 1, "over_the_lowest_form_eV": {"r²SCAN": 0.58}}, {"form": "F", "Si": {"height_A": -1.35, "neighbours_A": {"Ir": [2.36, 2.37, 2.37, 2.49, 2.5, 2.5]}, "next_atom_beyond_those_A": 2.8, "Voronoi_volume_A3": 14.3, "from_the_nearest_Ir_site_A": 2.23, "Bader_charge_e": 1.54}, "host_atoms_well_off_their_sites": 1, "over_the_lowest_form_eV": {"r²SCAN": 0.69}}, {"form": "G", "Si": {"height_A": -0.89, "neighbours_A": {"N": [1.89]}, "next_atom_beyond_those_A": 2.4, "Voronoi_volume_A3": 12.7, "from_the_nearest_Ir_site_A": 0.16, "Bader_charge_e": 1.58}, "Ir_atom_farthest_off_a_site": {"height_A": -0.99, "neighbours_A": {"Si": [2.4], "N": [2.44, 2.62, 2.64], "Ir": [2.6, 2.6, 2.63, 2.65, 2.68, 2.83, 3.12], "Ti": [2.91]}, "next_atom_beyond_those_A": 3.63, "Voronoi_volume_A3": 14.1, "from_the_nearest_Ir_site_A": 2.28}, "Si_to_that_A": 2.4, "host_atoms_well_off_their_sites": 2, "over_the_lowest_form_eV": {"r²SCAN": 1.2}}], "lowest_form_over_the_lowest_state_of_Si_here_eV": {"r²SCAN": 0.23, "RPBE": 0.24}, "main_hops": [{"hop": 1, "between_forms": ["one that isn't listed", "one that isn't listed"], "atoms_that_move_A": [["Ir", 1.91], ["Ir", 1.73]], "Ir_at_the_top": {"height_A": -0.87, "neighbours_A": {"N": [1.91]}, "next_atom_beyond_those_A": 2.42, "Voronoi_volume_A3": 17.3, "Bader_charge_e": 0.31}, "top_over_the_lowest_form_eV": {"r²SCAN": 1.52}}, {"hop": 2, "between_forms": ["one that isn't listed", "C"], "atoms_that_move_A": [["Si", 2.7], ["Ir", 1.77]], "Si_at_the_top": {"height_A": -1.27, "neighbours_A": {"Ir": [2.25, 2.26, 2.3, 2.37, 2.63, 2.83], "N": [2.69, 2.76]}, "next_atom_beyond_those_A": 3.29, "Voronoi_volume_A3": 14.0, "Bader_charge_e": 1.86}, "top_over_the_lowest_form_eV": {"r²SCAN": 1.53}}, {"hop": 3, "between_forms": ["G", "D"], "atoms_that_move_A": [["Ir", 1.84], ["Ir", 1.69]], "Ir_at_the_top": {"height_A": -0.88, "neighbours_A": {"N": [1.92]}, "next_atom_beyond_those_A": 2.42, "Voronoi_volume_A3": 17.1, "Bader_charge_e": 0.3}, "top_over_its_two_ends_eV": {"r²SCAN": [0.34, 1.06]}, "top_over_the_lowest_form_eV": {"r²SCAN": 1.54}}, {"hop": 4, "between_forms": ["F", "E"], "atoms_that_move_A": [["Si", 2.54]], "Si_at_the_top": {"height_A": -1.32, "neighbours_A": {"Ir": [2.21, 2.23, 2.29]}, "next_atom_beyond_those_A": 2.61, "Voronoi_volume_A3": 15.3, "Bader_charge_e": 1.87}, "top_over_its_two_ends_eV": {"r²SCAN": [0.85, 0.97]}, "top_over_the_lowest_form_eV": {"r²SCAN": 1.55}}], "lowest_route_along_[-101]": {"highest_hop": 4, "migration_barrier_eV": {"r²SCAN": 1.55, "PBEsol": 1.55, "RPBE": 1.48}}, "lowest_route_along_[1-21]": {"highest_hop": 4, "migration_barrier_eV": {"r²SCAN": 1.55, "PBEsol": 1.55, "RPBE": 1.48}}}], "result": {"in the perfect crystal": {"carried_in_r²SCAN_by": "Si in place of Ir, with one Ir vacancy", "activation_energy_eV": {"r²SCAN": 3.21, "PBEsol": 3.61, "RPBE": 2.99}}, "along [-101]": {"carried_in_r²SCAN_by": "Si as an interstitial, or on a site beside an interstitial Ir atom", "activation_energy_eV": {"r²SCAN": 1.78, "RPBE": 1.72}}, "along [1-21]": {"carried_in_r²SCAN_by": "Si as an interstitial, or on a site beside an interstitial Ir atom", "activation_energy_eV": {"r²SCAN": 1.78, "RPBE": 1.72}}, "segregation_energy_eV_negative_if_bound": {"r²SCAN": -1.42, "PBEsol": -1.34, "RPBE": -1.37}, "easiest_top_over_the_lowest_state_in_the_perfect_crystal_eV": {"r²SCAN": 0.36, "RPBE": 0.35}, "easiest_direction_less_the_perfect_crystal_eV": {"r²SCAN": -1.44, "RPBE": -1.27}, "with_the_segregation_energy_counted": {"about": "That difference plus the segregation energy is the change in the activation energy of the flux of Si, while it's dilute and in equilibrium with the perfect crystal. A strongly bound one soon fills its sites, and then gains less.", "easiest_direction_less_the_perfect_crystal_eV": {"r²SCAN": -2.85, "PBEsol": -3.32, "RPBE": -2.64}, "agreement": "The methods agree on the sign. In r²SCAN, PBEsol and RPBE that flux has a lower activation energy along the interface. They span 0.68 eV, or 20% of the largest."}, "log10_rates": {"about": "The common logarithm of (kT/h) exp(−E/kT), per second, with that activation energy as E. The prefactor is assumed, and entropies and correlation are left out, so it may be off by a few powers of ten.", "at_100_C": {"easiest direction": {"r²SCAN": -11.2, "PBEsol": -9.0, "RPBE": -10.3, "spread": 2.2}, "perfect crystal": {"r²SCAN": -30.5, "PBEsol": -35.9, "RPBE": -27.5, "spread": 8.4}}, "at_400_C": {"easiest direction": {"r²SCAN": -0.2, "PBEsol": 1.0, "RPBE": 0.3, "spread": 1.2}, "perfect crystal": {"r²SCAN": -10.9, "PBEsol": -13.9, "RPBE": -9.2, "spread": 4.7}}}}, "structures": {"of": "Si as an interstitial, or on a site beside an interstitial Ir atom, at the interface, relaxed in r²SCAN", "cell_A": [[10.8748, 0.0, 0.0], [-5.4374, 9.4178, 0.0], [0.0246, 1.0838, 21.7513]], "interface_at_z_A": 10.88, "symbols": "Ti Ti Ti Ti Ti Ti Ti Ti Ti Ti Ti Ti Ti N N N N N N N N N N N N N Ir Ir Ir Ir Ir Ir Ir Ir Ir Ir Ir Ir Ir Ir Ir Ir N N N N N N N N N N N N N Ti Ti Ti Ti Ti Ti Ti Ti Ti Ti Ti Ti Ti N N N N N N N N N N N N N Ti Ti Ti Ti Ti Ti Ti Ti Ti Ti Ti Ti Ti N N N N N N N N N N N N N Ir Ir Ir Ir Ir Ir Ir Ir Ir Ir Ir Ir Ir Ir Ir Ir Ir Ir Ir Ir Ir Ir Ir Ir Ir Ir Ir Ir Ir Ir Ir Ir Ir Ir Ir Ir Ir Ir Ir Ir Ir Ir Ir Ir Ir Ir Ir Ir Ir Ir Ir Ir Ir Ir Ir Ir Ir Ir Ir Ir Ir Ir Ir Ir Ir Ir Ir Ir Ir Ir Ir Ir Ir Ir Ir Ir Ir Si", "lowest_form_A": [[-1.74, 6.81, 17.89], [-3.87, 8.96, 17.81], [6.26, 5.95, 17.87], [-0.41, 1.74, 17.83], [4.16, 8.18, 17.8], [3.39, 5.27, 17.8], [8.43, 3.88, 17.87], [7.55, 0.94, 17.8], [1.25, 7.51, 17.8], [0.48, 4.67, 17.81], [5.47, 3.04, 17.79], [-0.9, 9.64, 17.83], [2.5, 2.42, 17.76], [-3.46, 7.29, 18.78], [5.38, 9.48, 18.75], [4.62, 6.47, 18.8], [8.8, 2.2, 18.81], [2.51, 8.69, 18.97], [1.76, 5.81, 18.75], [6.7, 4.22, 18.77], [5.82, 1.37, 18.75], [-0.46, 7.97, 18.8], [-1.16, 5.14, 18.77], [3.79, 3.55, 18.68], [-2.59, 10.16, 18.69], [0.88, 2.96, 18.69], [5.29, 10.16, 20.67], [9.23, 3.09, 20.64], [7.95, 5.56, 20.82], [6.76, 7.88, 20.67], [-2.85, 10.26, 20.67], [1.11, 3.15, 20.68], [-0.32, 5.43, 20.66], [-1.41, 7.91, 20.64], [-0.14, 10.37, 20.66], [3.84, 3.27, 20.67], [2.39, 5.57, 20.67], [1.18, 7.92, 20.71], [2.51, 10.25, 20.71], [6.53, 3.37, 20.66], [5.17, 5.69, 20.64], [3.86, 7.93, 20.71], [8.75, 2.15, 11.88], [6.66, 4.39, 11.8], [5.91, 1.4, 11.78], [4.62, 6.55, 11.77], [3.72, 3.61, 11.67], [2.96, 0.67, 11.86], [2.55, 8.68, 11.86], [1.65, 5.76, 11.84], [0.77, 2.87, 11.83], [5.42, 9.45, 11.88], [-0.38, 7.92, 11.91], [-1.3, 5.08, 11.92], [-3.32, 7.27, 11.9], [-0.89, 3.36, 12.79], [7.9, 5.58, 12.82], [7.08, 2.69, 12.72], [5.85, 7.75, 12.79], [4.95, 4.84, 12.64], [4.23, 1.92, 12.63], [3.76, 9.9, 12.92], [2.93, 6.98, 12.73], [2.07, 4.05, 12.7], [1.27, 1.17, 12.77], [0.88, 9.15, 12.8], [-0.0, 6.23, 12.8], [-2.04, 8.43, 12.8], [8.35, 3.86, 14.13], [6.27, 6.03, 14.11], [5.43, 3.13, 14.05], [4.19, 8.19, 14.11], [3.36, 5.3, 14.06], [2.51, 2.42, 14.07], [7.52, 0.96, 14.12], [1.26, 7.47, 14.13], [0.41, 4.59, 14.12], [-0.42, 1.7, 14.12], [-0.83, 9.65, 14.1], [-1.68, 6.76, 14.15], [-3.77, 8.93, 14.13], [-1.27, 5.08, 15.34], [-3.36, 7.26, 15.33], [6.68, 4.34, 15.3], [5.41, 9.44, 15.32], [4.62, 6.54, 15.29], [3.78, 3.62, 15.23], [8.74, 2.16, 15.33], [2.52, 8.67, 15.32], [1.71, 5.8, 15.29], [0.8, 2.9, 15.28], [5.86, 1.4, 15.27], [-0.4, 7.94, 15.33], [-2.5, 10.14, 15.27], [7.94, 5.55, 16.53], [5.84, 7.72, 16.5], [5.02, 4.81, 16.47], [3.75, 9.9, 16.52], [2.93, 7.0, 16.51], [2.11, 4.11, 16.44], [7.1, 2.64, 16.49], [0.84, 9.17, 16.51], [0.02, 6.28, 16.5], [-0.84, 3.39, 16.49], [4.18, 1.92, 16.44], [-2.1, 8.45, 16.49], [1.25, 1.22, 16.46], [-4.26, 8.4, 1.11], [-0.23, 1.31, 1.11], [-1.6, 3.64, 1.14], [-2.89, 6.07, 1.15], [-1.56, 8.41, 1.11], [2.49, 1.34, 1.1], [1.11, 3.66, 1.1], [-0.2, 6.02, 1.11], [1.12, 8.41, 1.13], [5.18, 1.37, 1.1], [3.82, 3.71, 1.11], [2.48, 6.03, 1.13], [3.87, 8.39, 1.13], [7.89, 1.32, 1.1], [6.52, 3.72, 1.14], [5.22, 6.07, 1.1], [-2.95, 7.61, 3.34], [1.13, 0.56, 3.32], [-0.24, 2.91, 3.32], [-1.59, 5.26, 3.35], [-0.22, 7.62, 3.34], [3.84, 0.56, 3.34], [2.48, 2.92, 3.32], [1.14, 5.26, 3.33], [2.5, 7.62, 3.32], [6.56, 0.55, 3.31], [5.2, 2.9, 3.33], [3.86, 5.27, 3.32], [5.22, 7.62, 3.31], [9.28, 0.55, 3.31], [7.92, 2.9, 3.33], [6.58, 5.26, 3.32], [-1.58, 6.84, 5.55], [-2.96, 9.19, 5.56], [1.15, 2.14, 5.53], [-0.21, 4.48, 5.55], [1.13, 6.84, 5.55], [-0.25, 9.19, 5.55], [3.83, 2.13, 5.55], [2.5, 4.5, 5.54], [3.86, 6.81, 5.52], [2.48, 9.18, 5.53], [6.54, 2.13, 5.52], [5.22, 4.46, 5.54], [6.58, 6.82, 5.55], [5.21, 9.18, 5.53], [9.28, 2.12, 5.54], [7.95, 4.47, 5.57], [-0.21, 6.07, 7.78], [-1.63, 8.42, 7.78], [2.45, 1.38, 7.79], [1.21, 3.75, 7.78], [2.53, 6.1, 7.77], [1.1, 8.44, 7.77], [5.15, 1.37, 7.76], [3.89, 3.71, 7.75], [5.23, 5.96, 7.76], [3.85, 8.37, 7.7], [7.88, 1.35, 7.7], [6.58, 3.65, 7.78], [-2.93, 6.02, 7.77], [-4.34, 8.38, 7.77], [-0.2, 1.35, 7.7], [-1.55, 3.67, 7.76], [1.22, 5.4, 9.93], [-0.28, 7.7, 9.94], [3.6, 0.58, 9.96], [2.78, 3.15, 9.93], [6.32, 0.75, 9.94], [6.69, 5.08, 9.93], [5.07, 7.26, 9.95], [-4.77, 9.74, 10.01], [8.24, 2.65, 9.99], [-1.5, 5.2, 9.94], [-3.05, 7.54, 9.94], [0.07, 2.93, 9.95], [2.51, 7.99, 9.97], [3.8, 9.96, 9.58]], "top_of_the_easiest_route_A": [[-1.74, 6.81, 17.89], [-3.87, 8.96, 17.81], [6.26, 5.95, 17.87], [-0.41, 1.74, 17.83], [4.16, 8.18, 17.8], [3.39, 5.27, 17.8], [8.43, 3.88, 17.87], [7.55, 0.94, 17.8], [1.25, 7.51, 17.8], [0.48, 4.67, 17.81], [5.47, 3.04, 17.79], [-0.9, 9.64, 17.83], [2.5, 2.42, 17.76], [-3.46, 7.29, 18.78], [5.38, 9.48, 18.75], [4.62, 6.47, 18.8], [8.8, 2.2, 18.81], [2.51, 8.69, 18.97], [1.76, 5.81, 18.75], [6.7, 4.22, 18.77], [5.82, 1.37, 18.75], [-0.46, 7.97, 18.8], [-1.16, 5.14, 18.77], [3.79, 3.55, 18.68], [-2.59, 10.16, 18.69], [0.88, 2.96, 18.69], [5.29, 10.16, 20.67], [9.23, 3.09, 20.64], [7.95, 5.56, 20.82], [6.76, 7.88, 20.67], [-2.85, 10.26, 20.67], [1.11, 3.15, 20.68], [-0.32, 5.43, 20.66], [-1.41, 7.91, 20.64], [-0.14, 10.37, 20.66], [3.84, 3.27, 20.67], [2.39, 5.57, 20.67], [1.18, 7.92, 20.71], [2.51, 10.25, 20.71], [6.53, 3.37, 20.66], [5.17, 5.69, 20.64], [3.86, 7.93, 20.71], [8.77, 2.23, 11.85], [6.67, 4.44, 11.83], [5.93, 1.44, 11.76], [4.62, 6.6, 11.85], [3.74, 3.64, 11.68], [2.99, 0.69, 11.87], [2.63, 8.73, 11.77], [1.69, 5.83, 11.87], [0.78, 2.91, 11.82], [5.51, 9.48, 11.86], [-0.35, 7.96, 11.89], [-1.29, 5.1, 11.92], [-3.28, 7.29, 11.92], [-0.86, 3.4, 12.82], [7.92, 5.6, 12.82], [7.1, 2.73, 12.73], [5.89, 7.77, 12.79], [4.96, 4.86, 12.69], [4.26, 1.95, 12.63], [3.81, 9.95, 12.8], [2.95, 7.06, 12.85], [2.08, 4.1, 12.68], [1.31, 1.22, 12.78], [0.94, 9.18, 12.74], [0.03, 6.26, 12.76], [-2.0, 8.45, 12.81], [8.36, 3.89, 14.14], [6.29, 6.06, 14.13], [5.44, 3.15, 14.06], [4.21, 8.24, 14.12], [3.38, 5.32, 14.07], [2.52, 2.45, 14.07], [7.55, 0.98, 14.1], [1.28, 7.52, 14.11], [0.43, 4.62, 14.12], [-0.41, 1.73, 14.12], [-0.81, 9.68, 14.1], [-1.66, 6.78, 14.16], [-3.74, 8.96, 14.14], [-1.25, 5.11, 15.34], [-3.34, 7.28, 15.34], [6.7, 4.35, 15.31], [5.41, 9.47, 15.3], [4.64, 6.56, 15.32], [3.79, 3.65, 15.23], [8.76, 2.19, 15.32], [2.54, 8.71, 15.32], [1.73, 5.82, 15.29], [0.83, 2.94, 15.28], [5.87, 1.43, 15.27], [-0.36, 7.97, 15.32], [-2.49, 10.16, 15.28], [7.95, 5.56, 16.53], [5.84, 7.74, 16.5], [5.03, 4.83, 16.47], [3.76, 9.92, 16.52], [2.94, 7.02, 16.51], [2.12, 4.12, 16.45], [7.12, 2.65, 16.49], [0.85, 9.18, 16.51], [0.02, 6.3, 16.5], [-0.83, 3.4, 16.49], [4.19, 1.93, 16.44], [-2.09, 8.47, 16.49], [1.26, 1.23, 16.45], [-4.27, 8.39, 1.1], [-0.24, 1.3, 1.11], [-1.61, 3.63, 1.14], [-2.9, 6.06, 1.15], [-1.57, 8.4, 1.11], [2.48, 1.32, 1.09], [1.1, 3.64, 1.11], [-0.21, 6.01, 1.1], [1.12, 8.4, 1.13], [5.18, 1.36, 1.1], [3.82, 3.69, 1.11], [2.48, 6.02, 1.13], [3.86, 8.38, 1.13], [7.88, 1.31, 1.1], [6.52, 3.71, 1.14], [5.21, 6.06, 1.1], [-2.97, 7.59, 3.35], [1.1, 0.53, 3.34], [-0.26, 2.88, 3.33], [-1.61, 5.23, 3.35], [-0.25, 7.61, 3.32], [3.83, 0.54, 3.35], [2.46, 2.87, 3.32], [1.12, 5.24, 3.31], [2.48, 7.59, 3.31], [6.56, 0.53, 3.31], [5.2, 2.88, 3.34], [3.85, 5.23, 3.3], [5.21, 7.59, 3.31], [9.27, 0.52, 3.31], [7.91, 2.88, 3.34], [6.57, 5.24, 3.33], [-1.6, 6.81, 5.55], [-2.98, 9.16, 5.56], [1.1, 2.09, 5.57], [-0.24, 4.44, 5.55], [1.08, 6.84, 5.48], [-0.27, 9.17, 5.54], [3.82, 2.1, 5.54], [2.48, 4.42, 5.48], [3.84, 6.79, 5.51], [2.47, 9.15, 5.56], [6.54, 2.08, 5.56], [5.21, 4.44, 5.55], [6.56, 6.8, 5.55], [5.19, 9.14, 5.55], [9.26, 2.08, 5.56], [7.93, 4.44, 5.57], [-0.24, 6.05, 7.77], [-1.65, 8.38, 7.79], [2.41, 1.33, 7.82], [1.16, 3.69, 7.77], [2.4, 6.0, 7.56], [1.07, 8.39, 7.76], [5.12, 1.32, 7.77], [3.86, 3.64, 7.72], [5.21, 5.91, 7.78], [3.8, 8.32, 7.73], [7.88, 1.25, 7.79], [6.57, 3.6, 7.79], [-2.96, 5.98, 7.77], [-4.36, 8.34, 7.79], [-0.28, 1.28, 7.77], [-1.57, 3.64, 7.78], [1.26, 5.42, 9.92], [-0.28, 7.7, 9.92], [3.58, 0.55, 9.97], [2.79, 3.14, 9.95], [5.23, 7.36, 10.02], [6.31, 0.74, 9.94], [8.22, 2.66, 9.98], [6.71, 5.01, 9.94], [-4.68, 9.8, 9.99], [8.83, 0.02, 10.03], [-1.5, 5.19, 9.94], [-3.0, 7.51, 9.94], [0.03, 2.92, 9.96], [-7.54, 6.31, 9.56]]}, "run_times": ["search for forms and paths on the learned potential PET-MAD, 19 runs (107 to 185 atoms): 2 to 817 s each on 8 vCPUs (AMD EPYC, Intel Xeon).", "search for forms and paths on the learned potential PET-MAD, 2 runs (183 to 185 atoms): 7,484 to 12,603 s each on 16 vCPUs (Intel Xeon).", "force constants on the learned potential PET-MAD, from which DFT's optimiser starts, 23 runs (183 to 185 atoms): 58 to 457 s each on 8 vCPUs (AMD EPYC, Intel Xeon).", "r²SCAN relaxations of forms, paths and saddles in the DFT code, 28 runs (183 to 185 atoms): 26 to 297 s each on one H100.", "r²SCAN single point, with a search for lower electronic states, in the DFT code, 21 runs (108 to 185 atoms): 43 to 83 s each on one H100.", "PBEsol stresses of the perfect crystal, for its lattice, in the DFT code (1 atoms): 5 s on 16 vCPUs (AMD EPYC).", "PBEsol single point, with a search for lower electronic states, in the DFT code, 11 runs (107 to 185 atoms): 22 to 51 s each on one H100.", "RPBE stresses of the perfect crystal, for its lattice, in the DFT code (1 atoms): 5 s on 16 vCPUs (AMD EPYC).", "RPBE single point, with a search for lower electronic states, in the DFT code, 11 runs (107 to 185 atoms): 23 to 38 s each on one H100.", "r²SCAN single point, with a search for lower electronic states, in the DFT code, 2 runs (108 to 184 atoms): 49 to 69 s each on one H200.", "PBEsol single point, with a search for lower electronic states, in the DFT code, 2 runs (108 to 184 atoms): 20 to 37 s each on one H200.", "RPBE single point, with a search for lower electronic states, in the DFT code, 2 runs (108 to 184 atoms): 27 to 37 s each on one H200.", "r²SCAN relaxations of forms, paths and saddles in the DFT code, 5 runs (107 to 108 atoms): 547 to 1,290 s each on 8 vCPUs (AMD EPYC, Intel Xeon).", "r²SCAN single point, with a search for lower electronic states, in the DFT code, 4 runs (107 atoms): 375 to 404 s each on 16 vCPUs (AMD EPYC)."]}